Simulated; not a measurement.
{"film": "amorphous In–Ta oxide (In:Ta = 5:1)", "atoms_in_a_cell": {"In": 50, "Ta": 10, "O": 100}, "method": "Plane-wave PAW calculations in our DFT code, on periodic amorphous cells of 52 to 72 metal atoms, which a learned potential quenched and r²SCAN relaxed. The other methods are single points there, and the nuclei are at rest. DD-PBE0 has 1/ε∞ of exact exchange, and HISS is a double range-separated hybrid. DD-RSH-CAM has Thomas and Fermi's range here, counting any filled outer d shells, which isn't fitted to ε(q) as the published method's is. In the gaps that share is 0.243 and that range 1.26 Å⁻¹, while for ε∞ DD-PBE0's share is 1.11 over r²SCAN's ε∞ of the cell. The structures are from the one k-point (¼, ¼, ¼), and the levels and masses from a 2×2×2 mesh that includes Γ. Permittivities are by perturbation theory, with the field on a shifted 2×2×2 mesh in r²SCAN, and at that one k-point in DD-PBE0, which lowered a hybrid's ε∞ by 1% in a cell of InGaZnO₄. The middle of the smooth cutoff is at 540 eV, or 510 in the hybrids and 570 in TASK, and the ageing's trials were at 330.", "film's_making": "The film is modelled by 6 cubic and periodic cells of 160 atoms, with no surface and no hydrogen of their own. They're fully oxidised (In at +3, Ta at +5), so no cation dopes them, and they have no carriers. A learned potential cooled each from a melt, at 30 K/ps from 1,900 to 700 K, at no pressure. Its cations began mixed at random, and cells so small can't show whether they would separate. r²SCAN relaxed the cells to zero pressure, though a cube keeps a shear stress, mostly of 1 to 2 GPa, and aged them: it put a vacancy (neutral, and +2) or a proton at each O, or a hydride beside each metal atom, relaxed, undid that and relaxed again, and kept forms that were over 0.04 eV lower with no O–O or metal–metal bond. A wider search can still find lower ones. A sputtered or ALD film isn't made so, and its structure may differ.", "definitions": "The gap is from the highest filled level to the lowest empty one. The former is a localised tail state, so it isn't a Tauc gap. An edge's zero is the electrostatic potential within 0.5 Å of the O nuclei, less the free atom's, as a mean. It depends on the PAW datasets, so only changes between films in one method mean anything. Those aren't band offsets, since the zero moves with O's neighbours, as a core level does. The mass is the mean of three at the conduction band's minimum, with no carriers. The ions' part is harmonic and at fixed strain, and one soft mode can raise it greatly, so a film's is its cells' median. A metal atom is bonded to each O within 2.65 Å for In and 2.6 Å for Ta. The number of atoms that a state is spread over is the inverse of the sum of their shares' squares. Bragg strength is the mean of the three largest |⟨exp(ik·r)⟩|², and crystal-like atoms are counted by Steinhardt's q₆, each for the more ordered of the cations and the anions. A cell that passed 0.35 or 25% was dropped.", "known_errors": "The following tests are of the same methods in amorphous In–Ga–Zn oxides, and not in this film. In one cell of InGaZnO₄, Γ alone gave gaps within 0.05 eV (1.1%) of this mesh's in r²SCAN, TASK, HSE06, PBE0, DD-RSH-CAM and G₀W₀, and finer meshes raised r²SCAN's ε∞ by 0.4%. G₀W₀'s gap there, at Γ, was 21% wider from HSE06 than from r²SCAN. Before any ageing, eight cells of InGaZnO₄ that were three times as large had mean gaps at Γ 11 ± 4% narrower in r²SCAN and 7 ± 2% in HSE06 than eight of 168 atoms (with standard errors). So the gap isn't converged in size, probably since a larger cell holds a deeper tail state. In r²SCAN those cells were 1.3 ± 0.8% denser, and their mean bonds 0.1 to 0.2% longer. For ten cells drawn at random across the films, r²SCAN in VASP (at 600 eV, with its own PAW datasets) gave gaps at Γ 1.2 to 2.7% narrower than our DFT code's, and pressures of 0.8 to 1.1 GPa, which our DFT code's stiffnesses turn into 0.8 to 1.2% more volume. With harder datasets, at 750 eV and Γ alone, one of them had −0.6 GPa.", "lab_check": "Measured amorphous oxides with Sn, Si or Mg were compared with the nearest of our films, or with a mean of two. Films with W, Al, Hf or any other added cation weren't checked, nor were any masses, edges or permittivities. Four densities, of In–Si and In–Sn oxides, were 7.2% off in r²SCAN (root mean square), and their changes by 60% of the measured ones, which misses our bars of 5 and 50%. In–Si's three were 5 to 9% too high and In–Sn's 4% too low, but they were measured in different ways. With no bar set, ours were 16 and 21% denser than an ALD Sn–Zn oxide and SnO₂ from solution. The peaks of nine In–O, Sn–O and Zn–O bond lengths were 0.8% off (root mean square), within our bar of 2%. Against six measured gaps of oxides with Sn or Mg, HSE06's were 17 to 45% too narrow (31% on average), which misses our bar of 15%, r²SCAN's 63% and TASK's 36%, while DD-RSH-CAM's were on average 18% too wide. HISS's and DD-PBE0's were 12 and 15% off, either way (root mean squares). No method gave the changes from film to film better than guessing none, though the papers' ways of reading a gap differ by about as much as their films do. A measured gap is an extrapolated onset, which leaves out the tail states that set these.", "cell": 5, "structure_in_r²SCAN": {"cube's_side_Å": 12.9351, "positions_Å": ["In 3.092 2.781 5.660", "In 2.190 12.810 9.352", "In 2.089 5.504 10.129", "In 7.939 7.277 5.979", "In 1.748 11.553 2.008", "In 10.127 2.458 3.607", "In 9.088 5.861 3.180", "In 10.147 3.471 0.111", "In 10.625 8.119 7.821", "In 4.559 9.937 9.417", "In 0.610 5.128 7.233", "In 9.009 10.315 5.364", "In 11.688 10.438 2.578", "In 5.134 10.010 5.636", "In 0.243 2.758 10.886", "In 5.285 5.108 7.459", "In 3.197 4.745 0.259", "In 7.592 3.909 5.225", "In 10.460 5.623 10.368", "In 8.689 12.086 2.671", "In 10.025 10.279 10.609", "In 10.667 4.468 6.120", "In 7.877 8.871 2.405", "In 3.646 11.257 12.327", "In 2.288 1.317 0.021", "In 6.969 5.897 0.543", "In 10.299 0.683 10.187", "In 6.466 9.190 12.082", "In 0.013 10.942 12.299", "In 5.363 5.530 10.815", "In 8.051 12.080 12.387", "In 12.697 1.654 7.659", "In 12.742 5.535 12.627", "In 4.344 9.309 2.141", "In 9.116 0.774 6.695", "In 12.472 8.207 10.650", "In 11.815 7.736 5.057", "In 1.187 8.149 2.014", "In 5.109 3.321 2.470", "In 5.391 0.073 1.343", "In 12.082 12.501 5.033", "In 6.813 2.817 12.447", "In 10.003 8.221 0.156", "In 5.568 6.684 3.925", "In 5.500 0.079 10.716", "In 2.551 12.640 5.905", "In 0.797 1.873 3.223", "In 3.115 2.763 9.012", "In 7.659 10.540 8.212", "In 1.488 9.881 4.822", "Ta 2.716 8.163 11.636", "Ta 8.032 3.267 8.903", "Ta 11.311 0.592 0.364", "Ta 2.378 5.290 3.817", "Ta 6.253 0.718 4.782", "Ta 7.686 7.487 9.487", "Ta 2.787 7.933 7.633", "Ta 0.116 10.484 7.994", "Ta 12.299 5.256 2.863", "Ta 5.297 0.196 7.539", "O 11.565 6.944 9.244", "O 5.456 4.515 12.645", "O 8.835 6.862 10.754", "O 11.393 9.509 11.972", "O 8.119 0.479 4.268", "O 3.940 11.260 1.468", "O 0.662 11.524 6.380", "O 7.114 3.843 7.399", "O 6.473 7.083 11.720", "O 12.933 1.650 12.762", "O 9.639 12.431 0.831", "O 3.692 11.684 10.268", "O 10.055 1.650 11.996", "O 0.324 12.027 9.104", "O 7.134 0.956 11.621", "O 8.269 4.258 12.900", "O 9.952 9.390 1.901", "O 11.958 1.704 9.576", "O 8.639 6.966 7.940", "O 3.294 10.947 5.052", "O 2.171 1.596 10.701", "O 2.904 8.389 0.583", "O 1.038 6.925 11.333", "O 8.576 9.610 12.151", "O 6.141 2.621 4.423", "O 5.955 5.322 2.367", "O 11.712 9.769 9.293", "O 11.803 6.272 6.524", "O 1.980 0.705 2.040", "O 1.185 3.882 9.137", "O 6.335 5.744 5.675", "O 1.839 1.375 7.827", "O 11.476 12.348 11.663", "O 0.104 6.574 1.421", "O 5.232 0.165 3.396", "O 6.146 11.259 11.734", "O 0.534 11.548 3.746", "O 3.944 4.572 9.694", "O 3.526 3.640 3.793", "O 4.273 0.395 12.506", "O 3.970 6.621 7.211", "O 10.983 6.655 3.396", "O 7.093 11.874 1.335", "O 3.457 2.861 0.945", "O 10.566 1.975 1.588", "O 9.805 8.411 5.777", "O 0.817 3.920 2.857", "O 11.341 4.141 4.107", "O 11.530 4.162 11.445", "O 9.032 5.500 5.430", "O 8.949 11.629 6.973", "O 8.964 11.996 10.333", "O 1.425 4.297 11.983", "O 10.466 11.419 4.097", "O 3.570 12.250 7.702", "O 4.089 3.449 7.283", "O 1.296 9.452 11.339", "O 6.335 6.194 9.041", "O 7.834 10.472 3.699", "O 2.429 9.472 2.959", "O 3.312 8.096 9.714", "O 4.247 9.343 7.464", "O 0.689 6.324 3.911", "O 1.607 9.583 8.395", "O 3.480 6.309 11.754", "O 1.740 12.041 12.714", "O 11.207 6.866 12.022", "O 3.606 6.470 4.448", "O 4.415 1.035 5.911", "O 6.899 1.117 6.810", "O 2.770 5.748 2.000", "O 5.280 8.788 3.940", "O 7.680 7.329 3.843", "O 9.057 9.175 9.042", "O 1.635 1.371 5.085", "O 11.260 0.416 6.773", "O 0.341 9.946 1.214", "O 6.153 8.711 1.205", "O 6.547 9.096 9.683", "O 6.069 11.766 8.745", "O 9.484 4.369 9.030", "O 1.890 8.257 6.043", "O 7.167 9.314 6.457", "O 11.862 1.312 3.944", "O 8.566 3.860 3.222", "O 6.251 2.022 1.371", "O 5.945 11.935 5.944", "O 12.192 12.287 1.443", "O 8.614 6.984 1.311", "O 6.928 3.573 10.349", "O 4.306 9.382 11.610", "O 12.749 8.957 3.741", "O 12.086 9.285 6.740", "O 11.378 4.687 1.279", "O 9.371 2.655 5.716", "O 4.884 1.313 9.094", "O 1.492 6.611 8.398", "O 1.796 4.491 5.626", "O 12.184 3.556 7.095", "O 8.909 1.577 8.734"], "greatest_shear_stress_from_being_held_cubic_GPa": 2.1}, "network_in_r²SCAN": {"percent_of_atoms_by_their_number_of_bonds": {"In": {"4": 4, "5": 52, "6": 42, "7": 2}, "Ta": {"4": 10, "5": 10, "6": 80}, "O": {"2": 9, "3": 54, "4": 37}}, "bonds'_quartiles_Å": {"In–O": [2.1, 2.145, 2.231], "Ta–O": [1.915, 1.986, 2.037]}, "percent_of_linked_polyhedra_that_share": {"a corner": 70, "an edge": 29, "a face": 1}, "radius_of_a_cell's_widest_void_to_the_nuclei_Å": 2.5, "Bragg_strength": 0.14, "percent_of_crystal-like_atoms": 3, "mean_Bader_charges_e": {"In": 1.95, "Ta": 2.96, "O": -1.27}}, "edge_states_in_HSE06": {"highest_filled": {"atoms_that_it_is_spread_over": 3, "percent_on": {"In": 4, "Ta": 0, "O": 96}}, "lowest_empty": {"atoms_that_it_is_spread_over": 133, "percent_on": {"In": 43, "Ta": 2, "O": 55}}}, "warnings_on_these_values": ["permittivities: soft_polar_mode", "DD-PBE0's ε∞: coarse_field_mesh"], "values": {"gap, in eV": {"r²SCAN": 1.63, "TASK": 2.57, "HSE06": 2.66, "HISS": 3.59, "DD-PBE0": 3.3, "DD-RSH-CAM": 4.06}, "valence edge against a reference at the O atoms, in eV": {"r²SCAN": -10.36, "TASK": -10.89, "HSE06": -11.12, "HISS": -12.18, "DD-PBE0": -11.49, "DD-RSH-CAM": -12.27}, "conduction edge against a reference at the O atoms, in eV": {"r²SCAN": -8.73, "TASK": -8.32, "HSE06": -8.47, "HISS": -8.59, "DD-PBE0": -8.19, "DD-RSH-CAM": -8.21}, "electron's effective mass, in m₀": {"r²SCAN": 0.291, "TASK": 0.345, "HSE06": 0.304}, "optical permittivity ε∞": {"r²SCAN": 4.35, "DD-PBE0": 3.96}, "ions' part of the static permittivity": {"r²SCAN": 14.0}, "density, in g/cm³": {"r²SCAN": 7.02}, "mean In–O bond, in Å": {"r²SCAN": 2.176}, "mean Ta–O bond, in Å": {"r²SCAN": 1.994}, "mean number of bonds of In": {"r²SCAN": 5.42}, "mean number of bonds of Ta": {"r²SCAN": 5.7}, "mean number of bonds of O": {"r²SCAN": 3.28}}, "ageing_in_r²SCAN": {"trials": 360, "distinct_lower_forms_found,_summed_over_their_rounds": 0, "lower_forms_taken": 0, "each_cell's_fall_in_energy_eV": [0.0], "like_trials_afterwards_at_random_sites": 24, "falls_of_over_0.04_eV_in_those": []}, "note_on_the_runs": "A run of the ageing, or of its test, holds up to about 50 relaxations, of which only the longest gives the steps and atoms below. A figure in a warning there is one run's.", "run_times": ["anneals by molecular dynamics, and relaxations with a learned potential, and not DFT, 3 runs (160 atoms): 112 to 767 s each on one shared H100.", "r²SCAN relaxation of the atoms and the volume, in our DFT code (160 atoms): 77 s on 16 vCPUs (AMD EPYC).", "rough r²SCAN relaxations that age the cell, in our DFT code, 120 runs (159 to 161 atoms): 282 to 1,891 s each on 8 vCPUs (AMD EPYC, Intel Xeon).", "permittivities by perturbation theory, in r²SCAN and then DD-PBE0, in our DFT code (160 atoms): 114 s on one H100.", "single points in r²SCAN, TASK, HSE06, HISS, DD-PBE0, DD-RSH-CAM, with the search for lower states, in our DFT code (160 atoms): 224 s on one H100.", "effective masses by perturbation theory, in r²SCAN, TASK and HSE06, in our DFT code (160 atoms): 28 s on one H100.", "r²SCAN relaxations that test the cell's ageing, in our DFT code (159 atoms): 6,682 s on 16 vCPUs (Intel Xeon)."]}